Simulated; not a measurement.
{"subject": "Diffusion of Mo in place of Si, with one Si vacancy, along the (110) twin boundary of NiSi (MnP type)", "series": ["Vacancies, alone or with a guest, diffusing along the (110) twin boundary of NiSi (MnP type), in which the moving element changes", "Diffusion of Mo in place of Si, with one Si vacancy, along grain boundaries of NiSi (MnP type), in which the boundary changes"], "method": "Plane-wave PAW r²SCAN, at a cutoff of 480 eV, with no spin–orbit coupling, zero-point energy, tunnelling or entropy. The periodic cell has 144 sites and one defect, 8.3 Å from its images. Its size is fixed, as are the atoms at its second boundary, 12.5 Å away. The perfect crystal's cell has 96 sites, and meshes that are about as dense. A learned potential proposed the defect's forms and the hops between them, some of several atoms at once, within about 4.5 Å of the boundary. An optimiser of ours then relaxed on r²SCAN's forces the forms that might be lowest, and the forms and saddles of the lowest routes, aiming at 0.03 eV/Å, on 6 k-points and with a Gaussian smearing of 0.25 eV. Those runs had no spin. It passed by those of the host's hops that the potential, corrected by the case's DFT results, put about 0.3 eV or more under their route's top. Hops in which atoms pass from site to site in a ring round the cell, or that take an antisite about half its width from the rest of the defect, were left out. Each relaxed hop was traced from end to end, in steps that move no atom by more than about 1 Å, so a short one may have no points but its ends and its top. No frequencies were calculated. Each energy is a single point on 36 k-points, with a search for lower electronic states, extrapolated from a smearing of 0.15 eV. There the program solves a few k-points and interpolates to the rest, and the search's trials take a coarser mesh. The other methods are such single points on r²SCAN's deciding structures, on 36 k-points, scaled to their own volume of NiSi: PBEsol (360 eV, lengths × 0.9978) and RPBE (360 eV, lengths × 1.0162). Lengths, charges and moments are r²SCAN's. A route is a chain of hops that carries Mo on without end, at least partly along the named direction, and its migration barrier is its highest point over that defect's lowest form. A guest and its vacancy or extra atom travel together, within about half the cell's width, so routes on which they part are left out. Of the host's atoms only Si was sent from site to site, so forms and routes with antisites weren't sought, though any that turned up count. They could raise or lower the barrier. Each migration barrier counts from the lowest state in its own cell, so where the boundary binds the mover it can have a higher one than the crystal and still carry more.", "known_errors": "In random cases without a gap, a second search, twice as hard and on another potential, changed the easiest direction's value by 0.03 eV on average (2% of the mean value), and by over 0.1 eV in 4 of 32, and the other direction's by 0.02 eV on average (1% of the mean value), and by over 0.1 eV in 3 of 32. In tests, mostly of metals' grain boundaries, a new search in a cell of about twice the area changed the easiest direction's value by 0.15 eV on average (8% of the mean value), and by over 0.1 eV in 7 of 12, and the other direction's by 0.13 eV on average (6% of the mean value), and by over 0.1 eV in 3 of 11. One ordered boundary or interface at 0 K isn't a real one, which is more disordered and has many routes. ", "lab_check": "Too few measurements could be compared to pass or fail our migration barriers in conducting compounds. The mean error of r²SCAN was 1.56 eV for 3 loosely measured activation energies of guests in films of TiN (205% of their size, with all of ours too high). Such measurements disagree widely, and a film may have open gaps between its grains.", "clean_boundary": {"method": "r²SCAN", "crystal": "MnP type", "disorientation_deg": 66.63, "energy_J_m2": 0.647, "excess_volume_A": -0.05, "work_of_separation_J_m2": 3.24, "roomiest_hole_radius_A": 1.94, "roomiest_hole_radius_in_the_bulk_A": 1.93, "repeat_in_coincidence_cells": 1, "found_by": "A search of 999 trials on interatomic potentials, ranked by the learned PET-MAD, varied the grains' slide, the boundary's number of atoms and its repeat, at the crystal's composition. r²SCAN relaxed the lowest candidates, and this is the lowest of those that ended soundly, or the simplest that ties with it."}, "doubts": ["Some of these results are doubtful; see the notes after them."], "in_the_perfect_crystal": [{"defect": "Mo in place of Si, with one Si vacancy", "searched": {"PET-MAD": {"starts": 53, "forms": 38, "paths": 347}, "r²SCAN": {"forms": 7, "paths": 5, "further_tops_looked_at": 5}}, "forms": [{"form": "A", "Mo": {"neighbours_A": {"Si": [2.43, 2.56, 2.58, 2.8], "Ni": [2.48, 2.51, 2.65, 2.74, 2.83, 2.91, 2.93]}, "next_atom_beyond_those_A": 3.24, "Voronoi_volume_A3": 14.2, "from_the_nearest_Si_site_A": 0.76, "Bader_charge_e": 0.61}, "emptiest_Si_site_before_it_was_emptied": {"neighbours_A": {"Ni": [2.26, 2.31, 2.31, 2.36, 2.39, 2.39], "Si": [2.65, 2.65]}, "next_atom_beyond_those_A": 3.16, "Voronoi_volume_A3": 12.3}, "nearest_atom_to_that_site_now_A": 0.74, "Mo_to_that_A": 3.03, "host_atoms_well_off_their_sites": 1, "over_the_lowest_form_eV": {"r²SCAN": 0.0}}, {"form": "B", "Mo": {"neighbours_A": {"Si": [2.42, 2.56, 2.62, 2.64, 2.87], "Ni": [2.51, 2.58, 2.62, 2.8, 2.94, 2.95, 3.07]}, "next_atom_beyond_those_A": 3.16, "Voronoi_volume_A3": 14.2, "from_the_nearest_Si_site_A": 0.94, "Bader_charge_e": 0.55}, "emptiest_Si_site_before_it_was_emptied": {"neighbours_A": {"Ni": [2.26, 2.31, 2.31, 2.36, 2.39, 2.39], "Si": [2.65, 2.65]}, "next_atom_beyond_those_A": 3.16, "Voronoi_volume_A3": 12.3}, "nearest_atom_to_that_site_now_A": 1.46, "Mo_to_that_A": 3.68, "host_atoms_well_off_their_sites": 1, "over_the_lowest_form_eV": {"r²SCAN": 0.05}}, {"form": "C", "Mo": {"neighbours_A": {"Si": [2.41, 2.59, 2.76, 2.79], "Ni": [2.5, 2.52, 2.56, 2.84, 2.95, 3.06]}, "next_atom_beyond_those_A": 3.15, "Voronoi_volume_A3": 15.1, "from_the_nearest_Si_site_A": 1.03, "Bader_charge_e": 0.61, "moment_muB": 0.45}, "emptiest_Si_site_before_it_was_emptied": {"neighbours_A": {"Ni": [2.26, 2.31, 2.31, 2.36, 2.39, 2.39], "Si": [2.65, 2.65]}, "next_atom_beyond_those_A": 3.16, "Voronoi_volume_A3": 12.3}, "nearest_atom_to_that_site_now_A": 1.64, "Mo_to_that_A": 2.36, "host_atoms_well_off_their_sites": 1, "over_the_lowest_form_eV": {"r²SCAN": 0.28}}, {"form": "D", "Mo": {"neighbours_A": {"Ni": [2.31, 2.36, 2.42, 2.57, 2.61, 2.82], "Si": [2.57, 2.74]}, "next_atom_beyond_those_A": 3.08, "Voronoi_volume_A3": 14.8, "from_the_nearest_Si_site_A": 0.52, "Bader_charge_e": 0.77}, "emptiest_Si_site_before_it_was_emptied": {"neighbours_A": {"Ni": [2.26, 2.31, 2.31, 2.36, 2.39, 2.39], "Si": [2.65, 2.65]}, "next_atom_beyond_those_A": 3.16, "Voronoi_volume_A3": 12.3}, "nearest_atom_to_that_site_now_A": 2.19, "Mo_to_that_A": 2.19, "over_the_lowest_form_eV": {"r²SCAN": 0.44}}, {"form": "E", "Mo": {"neighbours_A": {"Si": [2.41, 2.57, 2.67, 2.76, 2.84], "Ni": [2.57, 2.58, 2.67, 2.85, 2.94, 3.05, 3.08, 3.1]}, "next_atom_beyond_those_A": 3.43, "Voronoi_volume_A3": 14.8, "from_the_nearest_Si_site_A": 1.03, "Bader_charge_e": 0.58}, "emptiest_Si_site_before_it_was_emptied": {"neighbours_A": {"Ni": [2.26, 2.31, 2.31, 2.36, 2.39, 2.39], "Si": [2.65, 2.65]}, "next_atom_beyond_those_A": 3.16, "Voronoi_volume_A3": 12.3}, "nearest_atom_to_that_site_now_A": 2.26, "Mo_to_that_A": 4.88, "host_atoms_well_off_their_sites": 1, "over_the_lowest_form_eV": {"r²SCAN": 0.7}}], "main_hops": [{"hop": 1, "between_forms": ["D", "D"], "atoms_that_move_A": [["Mo", 1.78]], "Mo_at_the_top": {"neighbours_A": {"Ni": [2.3, 2.3]}, "next_atom_beyond_those_A": 2.62, "Voronoi_volume_A3": 15.0, "Bader_charge_e": 0.74, "moment_muB": 1.01}, "top_over_its_two_ends_eV": {"r²SCAN": [0.01, 0.01]}, "top_over_the_lowest_form_eV": {"r²SCAN": 0.46}}, {"hop": 2, "between_forms": ["C", "E"], "atoms_that_move_A": [["Si", 2.18]], "Si_at_the_top": {"neighbours_A": {"Ni": [2.14, 2.15]}, "next_atom_beyond_those_A": 2.47, "Voronoi_volume_A3": 14.0, "Bader_charge_e": 0.66, "moment_muB": -0.0}, "top_over_its_two_ends_eV": {"r²SCAN": [1.04, 0.62]}, "top_over_the_lowest_form_eV": {"r²SCAN": 1.32}}], "lowest_route_in_any_direction": {"hops_in_a_repeat": 26, "repeat_A": 3.35, "highest_hop": 2, "migration_barrier_eV": {"r²SCAN": 1.32, "PBEsol": 1.37, "RPBE": 1.27}}}], "at_the_boundary": [{"defect": "Mo in place of Si, with one Si vacancy", "searched": {"PET-MAD": {"starts": 146, "forms": 163, "paths": 878}, "r²SCAN": {"forms": 17, "paths": 8, "further_tops_looked_at": 19}}, "forms": [{"form": "A", "Mo": {"height_A": 0.22, "neighbours_A": {"Si": [2.33, 2.39, 2.45, 2.71], "Ni": [2.56, 2.79, 2.86, 2.88, 2.94]}, "next_atom_beyond_those_A": 3.0, "Voronoi_volume_A3": 14.0, "from_the_nearest_Si_site_A": 1.0, "Bader_charge_e": 0.29}, "emptiest_Si_site_before_it_was_emptied": {"height_A": 0.97, "neighbours_A": {"Ni": [2.28, 2.29, 2.29, 2.31, 2.33], "Si": [2.5, 2.54, 2.6]}, "next_atom_beyond_those_A": 3.17, "Voronoi_volume_A3": 12.1}, "nearest_atom_to_that_site_now_A": 1.11, "Mo_to_that_A": 3.67, "host_atoms_well_off_their_sites": 1, "over_the_lowest_form_eV": {"r²SCAN": 0.0}}, {"form": "B", "Mo": {"height_A": 0.63, "neighbours_A": {"Si": [2.37, 2.39, 2.49, 2.54, 2.83], "Ni": [2.62, 2.79, 2.89, 2.9, 2.91]}, "next_atom_beyond_those_A": 3.11, "Voronoi_volume_A3": 14.1, "from_the_nearest_Si_site_A": 1.12, "Bader_charge_e": 0.3}, "emptiest_Si_site_before_it_was_emptied": {"height_A": 0.97, "neighbours_A": {"Ni": [2.28, 2.29, 2.29, 2.31, 2.33], "Si": [2.5, 2.54, 2.6]}, "next_atom_beyond_those_A": 3.17, "Voronoi_volume_A3": 12.1}, "nearest_atom_to_that_site_now_A": 1.09, "Mo_to_that_A": 3.48, "host_atoms_well_off_their_sites": 1, "over_the_lowest_form_eV": {"r²SCAN": 0.01}}, {"form": "C", "Mo": {"height_A": 0.29, "neighbours_A": {"Si": [2.37, 2.56, 2.67], "Ni": [2.48, 2.51, 2.53, 2.54, 2.6, 2.62, 2.72]}, "next_atom_beyond_those_A": 3.05, "Voronoi_volume_A3": 12.8, "from_the_nearest_Si_site_A": 0.28, "Bader_charge_e": 0.61}, "emptiest_Si_site_before_it_was_emptied": {"height_A": 0.97, "neighbours_A": {"Ni": [2.28, 2.29, 2.29, 2.31, 2.33], "Si": [2.5, 2.54, 2.6]}, "next_atom_beyond_those_A": 3.17, "Voronoi_volume_A3": 12.1}, "nearest_atom_to_that_site_now_A": 2.19, "Mo_to_that_A": 3.93, "over_the_lowest_form_eV": {"r²SCAN": 0.31}}, {"form": "D", "Mo": {"height_A": 1.34, "neighbours_A": {"Si": [2.45, 2.51, 2.58, 2.89, 3.03], "Ni": [2.55, 2.55, 2.57, 2.73, 2.75, 2.96]}, "next_atom_beyond_those_A": 3.24, "Voronoi_volume_A3": 14.9, "from_the_nearest_Si_site_A": 1.96, "Bader_charge_e": 0.55}, "antisites": ["Mo on Ni, 2.3 Å from the empty site", "Ni on Si, 3.8 Å from the empty site"], "element_of_the_empty_site": "Si", "emptiest_Si_site_before_it_was_emptied": {"height_A": 0.97, "neighbours_A": {"Ni": [2.28, 2.29, 2.29, 2.31, 2.33], "Si": [2.5, 2.54, 2.6]}, "next_atom_beyond_those_A": 3.17, "Voronoi_volume_A3": 12.1}, "nearest_atom_to_that_site_now_A": 0.16, "Mo_to_that_A": 2.46, "host_atoms_well_off_their_sites": 1, "over_the_lowest_form_eV": {"r²SCAN": 0.59}}, {"form": "E", "Mo": {"height_A": 0.33, "neighbours_A": {"Ni": [2.37, 2.49, 2.57, 2.57, 2.59, 2.6, 2.8], "Si": [2.43, 2.52]}, "next_atom_beyond_those_A": 3.18, "Voronoi_volume_A3": 13.8, "from_the_nearest_Si_site_A": 0.26, "Bader_charge_e": 0.64}, "emptiest_Si_site_before_it_was_emptied": {"height_A": 0.97, "neighbours_A": {"Ni": [2.28, 2.29, 2.29, 2.31, 2.33], "Si": [2.5, 2.54, 2.6]}, "next_atom_beyond_those_A": 3.17, "Voronoi_volume_A3": 12.1}, "nearest_atom_to_that_site_now_A": 2.19, "Mo_to_that_A": 2.55, "over_the_lowest_form_eV": {"r²SCAN": 0.79}}, {"form": "F", "Mo": {"height_A": 0.56, "neighbours_A": {"Si": [2.42, 2.56, 2.76, 2.83, 3.0, 3.08], "Ni": [2.5, 2.53, 2.58, 2.58, 2.61, 2.7, 2.92, 3.11]}, "next_atom_beyond_those_A": 3.48, "Voronoi_volume_A3": 13.2, "from_the_nearest_Si_site_A": 0.42, "Bader_charge_e": 0.65}, "emptiest_Si_site_before_it_was_emptied": {"height_A": 1.93, "neighbours_A": {"Ni": [2.28, 2.29, 2.3, 2.34, 2.36, 2.4], "Si": [2.59, 2.66]}, "next_atom_beyond_those_A": 3.16, "Voronoi_volume_A3": 12.0}, "nearest_atom_to_that_site_now_A": 1.79, "Mo_to_that_A": 4.28, "over_the_lowest_form_eV": {"r²SCAN": 0.84}}], "main_hops": [{"hop": 1, "between_forms": ["D", "C"], "atoms_that_move_A": [["Ni", 2.34], ["Mo", 2.19]], "Mo_at_the_top": {"height_A": 0.8, "neighbours_A": {"Ni": [2.44, 2.49, 2.51, 2.55, 2.68, 2.71], "Si": [2.62, 2.72, 2.74, 2.92, 2.94]}, "next_atom_beyond_those_A": 3.12, "Voronoi_volume_A3": 13.8, "Bader_charge_e": 0.73}, "top_over_its_two_ends_eV": {"r²SCAN": [0.62, 0.9]}, "top_over_the_lowest_form_eV": {"r²SCAN": 1.21}}, {"hop": 2, "between_forms": ["E", "one that isn't listed"], "atoms_that_move_A": [["Si", 3.08]], "Si_at_the_top": {"height_A": 1.54, "neighbours_A": {"Ni": [2.16, 2.2, 2.43], "Si": [2.34], "Mo": [2.44]}, "next_atom_beyond_those_A": 2.72, "Voronoi_volume_A3": 13.7, "Bader_charge_e": 0.41}, "top_over_the_lowest_form_eV": {"r²SCAN": 1.89}}, {"hop": 3, "between_forms": ["E", "F"], "atoms_that_move_A": [["Si", 3.15]], "Si_at_the_top": {"height_A": 1.76, "neighbours_A": {"Ni": [2.15, 2.21, 2.23, 2.4, 2.52, 2.52], "Si": [2.31, 2.4]}, "next_atom_beyond_those_A": 2.93, "Voronoi_volume_A3": 11.5, "Bader_charge_e": 0.42}, "top_over_its_two_ends_eV": {"r²SCAN": [1.16, 1.1]}, "top_over_the_lowest_form_eV": {"r²SCAN": 1.94}}], "lowest_route_along_[001]": {"hops_in_a_repeat": 28, "repeat_A": {"[001]": 5.57, "[1-10]": 6.11}, "highest_hop": 3, "migration_barrier_eV": {"r²SCAN": 1.94, "PBEsol": 2.02, "RPBE": 1.86}}, "lowest_route_along_[1-10]": {"hops_in_a_repeat": 28, "repeat_A": {"[001]": 5.57, "[1-10]": 6.11}, "highest_hop": 3, "migration_barrier_eV": {"r²SCAN": 1.94, "PBEsol": 2.02, "RPBE": 1.86}}}], "result": {"in the perfect crystal": {"migration_barrier_eV": {"r²SCAN": 1.32, "PBEsol": 1.37, "RPBE": 1.27}}, "along [001]": {"migration_barrier_eV": {"r²SCAN": 1.94, "PBEsol": 2.02, "RPBE": 1.86}}, "along [1-10]": {"migration_barrier_eV": {"r²SCAN": 1.94, "PBEsol": 2.02, "RPBE": 1.86}}, "segregation_energy_eV_negative_if_bound": {"r²SCAN": -1.92, "PBEsol": -1.84, "RPBE": -1.72}, "easiest_top_over_the_lowest_state_in_the_perfect_crystal_eV": {"r²SCAN": 0.03, "PBEsol": 0.18, "RPBE": 0.15}, "easiest_direction_less_the_perfect_crystal_eV": {"r²SCAN": 0.62, "PBEsol": 0.65, "RPBE": 0.59}, "agreement": "The methods agree on the sign. In r²SCAN, PBEsol and RPBE the migration barrier is higher along the boundary. They span 0.06 eV, or 9% of the largest.", "with_the_segregation_energy_counted": {"about": "That difference plus the segregation energy is the change in the activation energy of the flux that this defect carries, while it's dilute and in equilibrium with the perfect crystal. A strongly bound one soon fills its sites, and then gains less. Another defect may carry more.", "easiest_direction_less_the_perfect_crystal_eV": {"r²SCAN": -1.29, "PBEsol": -1.19, "RPBE": -1.13}, "agreement": "The methods agree on the sign. In r²SCAN, PBEsol and RPBE that flux has a lower activation energy along the boundary. They span 0.16 eV, or 12% of the largest."}, "log10_rates": {"about": "The common logarithm of (kT/h) exp(−E/kT), per second, with that migration barrier as E. The prefactor is assumed, and entropies and correlation are left out, so it may be off by a few powers of ten. It's for a defect that is already there.", "at_100_C": {"easiest direction": {"r²SCAN": -13.3, "PBEsol": -14.4, "RPBE": -12.2, "spread": 2.2}, "perfect crystal": {"r²SCAN": -4.9, "PBEsol": -5.6, "RPBE": -4.3, "spread": 1.3}}, "at_400_C": {"easiest direction": {"r²SCAN": -1.4, "PBEsol": -2.0, "RPBE": -0.8, "spread": 1.2}, "perfect crystal": {"r²SCAN": 3.3, "PBEsol": 2.9, "RPBE": 3.6, "spread": 0.7}}}}, "structures": {"of": "Mo in place of Si, with one Si vacancy, at the boundary, relaxed in r²SCAN", "cell_A": [[5.5689, 6.1081, 0.0], [-5.5689, 6.1081, 0.0], [0.0, 0.0, 25.0817]], "boundary_at_z_A": 12.54, "symbols": "Ni Ni Ni Ni Ni Ni Ni Ni Ni Ni Ni Ni Si Si Si Si Si Si Si Si Si Si Si Si Ni Ni Ni Ni Ni Ni Ni Ni Ni Ni Ni Ni Ni Ni Ni Ni Ni Ni Ni Ni Ni Ni Ni Ni Ni Ni Ni Ni Ni Ni Ni Ni Ni Ni Ni Ni Ni Ni Ni Ni Ni Ni Ni Ni Ni Ni Ni Ni Ni Ni Ni Ni Ni Ni Ni Ni Ni Ni Ni Ni Si Si Si Si Si Si Si Si Si Si Si Si Si Si Si Si Si Si Si Si Si Si Si Si Si Si Si Si Si Si Si Si Si Si Si Si Si Si Si Si Si Si Si Si Si Si Si Si Si Si Si Si Si Si Si Si Si Si Mo", "lowest_form_A": [[5.26, 5.53, 0.01], [3.11, 4.83, 1.3], [0.39, 1.62, 1.34], [3.17, 4.68, 23.75], [0.33, 1.78, 23.78], [2.47, 2.48, 25.08], [5.26, 11.64, 0.01], [3.11, 10.94, 1.3], [0.39, 7.73, 1.34], [3.17, 10.78, 23.75], [0.33, 7.89, 23.78], [2.47, 8.59, 25.08], [4.61, 3.31, 0.41], [3.81, 0.9, 0.97], [0.95, 5.47, 1.93], [3.74, 2.42, 23.15], [1.02, 3.96, 24.11], [1.82, 0.26, 24.67], [4.61, 9.42, 0.41], [3.81, 7.01, 0.97], [0.95, 11.58, 1.93], [3.74, 8.52, 23.15], [1.02, 10.06, 24.11], [1.82, 6.37, 24.67], [5.23, 3.76, 2.75], [2.47, 0.78, 2.88], [0.36, 5.9, 4.2], [3.14, 2.92, 4.22], [5.25, 1.93, 5.59], [2.47, 5.05, 5.63], [0.37, 4.06, 7.0], [3.14, 1.06, 7.08], [5.26, 0.09, 8.43], [2.47, 3.21, 8.4], [0.38, 2.22, 9.69], [3.15, 5.31, 9.93], [2.39, 1.28, 11.23], [5.26, 4.26, 11.2], [4.23, 2.31, 12.62], [0.41, 0.61, 12.59], [2.44, 1.12, 13.93], [5.08, 4.51, 13.78], [0.33, 2.31, 15.3], [3.1, 5.31, 15.36], [5.21, 0.18, 16.64], [2.41, 3.17, 16.7], [0.33, 4.14, 18.01], [3.11, 1.03, 18.1], [5.22, 2.02, 19.46], [2.42, 5.01, 19.5], [0.34, 5.99, 20.86], [3.12, 2.87, 20.9], [5.24, 3.84, 22.21], [2.44, 0.71, 22.34], [5.24, 9.86, 2.75], [2.46, 6.89, 2.88], [0.36, 12.01, 4.18], [3.14, 9.03, 4.21], [5.25, 8.04, 5.55], [2.47, 11.17, 5.6], [0.36, 10.16, 6.98], [3.14, 7.17, 7.03], [5.25, 6.17, 8.37], [2.49, 9.32, 8.4], [0.35, 8.27, 9.81], [3.16, 11.45, 9.83], [2.44, 7.54, 11.24], [5.33, 10.46, 11.25], [3.1, 9.76, 12.51], [2.43, 7.4, 13.86], [0.44, 6.56, 12.57], [5.18, 10.54, 13.84], [0.27, 8.44, 15.17], [3.09, 11.36, 15.37], [5.21, 6.29, 16.7], [2.42, 9.28, 16.7], [0.31, 10.24, 18.05], [3.09, 7.13, 18.1], [5.22, 8.13, 19.49], [2.44, 11.12, 19.53], [0.33, 12.1, 20.87], [3.12, 8.97, 20.89], [5.24, 9.95, 22.2], [2.43, 6.82, 22.34], [1.9, 3.07, 2.25], [4.68, 1.52, 3.3], [3.72, 5.15, 3.66], [0.96, 3.65, 4.68], [1.89, 1.21, 5.12], [4.66, 5.77, 6.1], [3.73, 3.33, 6.5], [0.95, 1.79, 7.47], [1.89, 5.47, 7.97], [4.67, 3.9, 8.96], [3.73, 1.51, 9.42], [0.97, 6.04, 10.37], [2.02, 3.46, 10.7], [1.05, 2.7, 13.06], [4.03, 6.04, 12.0], [4.63, 0.58, 14.41], [3.42, 3.14, 14.6], [0.95, 4.61, 15.63], [1.84, 0.89, 16.19], [4.6, 2.44, 17.11], [3.68, 4.88, 17.58], [0.91, 0.3, 18.6], [1.84, 2.75, 18.97], [4.63, 4.28, 19.96], [3.72, 0.61, 20.41], [0.93, 2.11, 21.43], [1.88, 4.59, 21.79], [4.68, 0.03, 22.83], [1.9, 9.18, 2.25], [4.68, 7.63, 3.28], [3.73, 11.26, 3.66], [0.95, 9.75, 4.68], [1.88, 7.32, 5.13], [4.67, 11.89, 6.14], [3.74, 9.45, 6.48], [0.94, 7.92, 7.54], [1.88, 11.56, 7.91], [4.69, 10.06, 8.94], [3.72, 7.57, 9.29], [0.9, 12.12, 10.32], [1.85, 9.76, 10.6], [4.62, 8.34, 11.58], [3.85, 12.02, 12.12], [0.9, 8.83, 12.75], [1.72, 11.22, 13.48], [4.58, 6.73, 14.45], [3.68, 9.11, 14.75], [0.82, 10.64, 15.76], [1.82, 7.05, 16.1], [4.61, 8.54, 17.19], [3.7, 10.98, 17.6], [0.9, 6.41, 18.56], [1.84, 8.85, 18.97], [4.65, 10.39, 19.95], [3.7, 6.71, 20.41], [0.92, 8.22, 21.42], [1.88, 10.69, 21.8], [4.67, 6.14, 22.83], [2.25, 4.75, 12.76]], "top_of_the_easiest_route_A": [[5.26, 5.53, 0.01], [3.11, 4.83, 1.3], [0.39, 1.62, 1.34], [3.17, 4.68, 23.75], [0.33, 1.78, 23.78], [2.47, 2.48, 25.08], [5.26, 11.64, 0.01], [3.11, 10.94, 1.3], [0.39, 7.73, 1.34], [3.17, 10.78, 23.75], [0.33, 7.89, 23.78], [2.47, 8.59, 25.08], [4.61, 3.31, 0.41], [3.81, 0.9, 0.97], [0.95, 5.47, 1.93], [3.74, 2.42, 23.15], [1.02, 3.96, 24.11], [1.82, 0.26, 24.67], [4.61, 9.42, 0.41], [3.81, 7.01, 0.97], [0.95, 11.58, 1.93], [3.74, 8.52, 23.15], [1.02, 10.06, 24.11], [1.82, 6.37, 24.67], [5.24, 3.73, 2.74], [2.47, 0.77, 2.87], [0.35, 5.87, 4.18], [3.13, 2.89, 4.2], [5.26, 1.89, 5.54], [2.48, 5.0, 5.57], [0.36, 4.0, 6.93], [3.11, 1.0, 7.05], [5.31, -0.01, 8.37], [2.47, 3.12, 8.39], [0.2, 2.1, 9.98], [3.14, 5.14, 9.72], [2.46, 1.38, 11.23], [5.2, 4.38, 11.26], [3.14, 3.63, 12.53], [0.28, 0.7, 12.4], [2.44, 1.42, 13.86], [5.08, 4.69, 13.88], [0.32, 2.48, 15.26], [3.11, 5.48, 15.39], [5.21, 0.31, 16.72], [2.41, 3.29, 16.76], [0.33, 4.25, 18.1], [3.09, 1.12, 18.13], [5.21, 2.1, 19.51], [2.43, 5.09, 19.55], [0.33, 6.04, 20.88], [3.12, 2.91, 20.91], [5.23, 3.87, 22.21], [2.42, 0.73, 22.34], [5.23, 9.85, 2.74], [2.48, 6.88, 2.87], [0.36, 11.98, 4.17], [3.14, 9.01, 4.22], [5.25, 7.99, 5.6], [2.46, 11.12, 5.63], [0.38, 10.08, 6.99], [3.17, 7.11, 7.01], [5.26, 6.11, 8.34], [2.53, 9.19, 8.53], [0.28, 8.24, 9.56], [3.17, 11.38, 9.93], [1.77, 8.21, 11.34], [5.28, 10.48, 11.28], [3.06, 9.9, 12.74], [0.35, 6.72, 12.58], [2.37, 7.63, 13.97], [5.23, 10.72, 13.9], [0.31, 8.6, 15.33], [3.09, 11.56, 15.37], [5.19, 6.44, 16.65], [2.41, 9.41, 16.74], [0.32, 10.36, 18.07], [3.11, 7.24, 18.14], [5.21, 8.21, 19.51], [2.42, 11.2, 19.53], [0.33, 12.15, 20.87], [3.12, 9.03, 20.92], [5.23, 9.98, 22.22], [2.42, 6.84, 22.34], [1.9, 3.07, 2.24], [4.68, 1.49, 3.28], [3.73, 5.13, 3.63], [0.94, 3.59, 4.66], [1.87, 1.17, 5.13], [4.69, 5.69, 6.08], [3.72, 3.26, 6.47], [0.9, 1.76, 7.58], [1.9, 5.37, 7.85], [4.72, 3.86, 8.91], [3.7, 1.36, 9.28], [1.08, 6.1, 10.38], [1.84, 3.61, 10.65], [4.64, 2.19, 11.49], [0.88, 2.87, 12.85], [1.86, 5.27, 13.48], [4.63, 0.77, 14.48], [3.64, 3.16, 14.8], [0.92, 4.72, 15.81], [1.82, 1.07, 16.17], [4.58, 2.56, 17.22], [3.7, 5.0, 17.62], [0.9, 0.4, 18.59], [1.83, 2.83, 19.01], [4.62, 4.35, 19.98], [3.71, 0.66, 20.43], [0.93, 2.15, 21.45], [1.86, 4.62, 21.81], [4.66, 0.04, 22.84], [1.91, 9.18, 2.25], [4.69, 7.62, 3.3], [3.71, 11.24, 3.66], [0.96, 9.72, 4.67], [1.89, 7.27, 5.1], [4.66, 11.85, 6.11], [3.7, 9.38, 6.54], [1.0, 7.83, 7.44], [1.91, 11.45, 7.99], [4.75, 10.05, 8.87], [3.61, 7.27, 9.31], [0.95, 12.07, 10.31], [3.67, 9.06, 10.78], [3.81, 12.01, 12.22], [0.85, 9.15, 13.11], [1.66, 11.52, 13.46], [4.56, 6.95, 14.3], [3.71, 9.3, 14.85], [0.87, 10.84, 15.8], [1.82, 7.16, 16.22], [4.62, 8.67, 17.21], [3.7, 11.1, 17.62], [0.92, 6.51, 18.62], [1.83, 8.94, 19.01], [4.61, 10.46, 19.99], [3.72, 6.77, 20.43], [0.93, 8.26, 21.45], [1.86, 10.73, 21.81], [4.66, 6.15, 22.84], [3.46, 6.35, 11.89]]}, "notes_on_the_results": {"doubts": ["For Mo in place of Si, with one Si vacancy, at the boundary: its route along [001] passes a form with an atom on another element's site, and such routes weren't sought systematically.", "For Mo in place of Si, with one Si vacancy, at the boundary: its route along [1-10] passes a form with an atom on another element's site, and such routes weren't sought systematically."]}, "run_times": ["search for forms and paths on the learned potential PET-MAD (143 atoms): 6,635 s on 16 vCPUs (AMD EPYC).", "r²SCAN relaxations of forms, paths and saddles in the DFT code, 12 runs (143 atoms): 17 to 86 s each on one H100.", "force constants on the learned potential PET-MAD, from which DFT's optimiser starts, 8 runs (143 atoms): 58 to 176 s each on 8 vCPUs (AMD EPYC, Intel Xeon).", "search for forms and paths on the learned potential PET-MAD, 15 runs (95 to 143 atoms): 2 to 1,215 s each on 8 vCPUs (AMD EPYC, Intel Xeon).", "r²SCAN single point, with a search for lower electronic states, in the DFT code, 11 runs (95 to 143 atoms): 36 to 62 s each on one H100.", "PBEsol stresses of the perfect crystal, for its lattice, in the DFT code (8 atoms): 54 s on 16 vCPUs (AMD EPYC).", "PBEsol single point, with a search for lower electronic states, in the DFT code, 4 runs (143 atoms): 21 to 28 s each on one H100.", "RPBE stresses of the perfect crystal, for its lattice, in the DFT code (8 atoms): 49 s on 16 vCPUs (AMD EPYC).", "RPBE single point, with a search for lower electronic states, in the DFT code, 4 runs (143 atoms): 20 to 28 s each on one H100.", "r²SCAN single point, with a search for lower electronic states, in the DFT code (144 atoms): 32 s on one H200.", "PBEsol single point, with a search for lower electronic states, in the DFT code (144 atoms): 21 s on one H200.", "RPBE single point, with a search for lower electronic states, in the DFT code (144 atoms): 19 s on one H200.", "r²SCAN relaxations of forms, paths and saddles in the DFT code, 14 runs (95 atoms): 77 to 1,168 s each on 8 vCPUs (AMD EPYC 9755).", "r²SCAN single point, with a search for lower electronic states, in the DFT code, 6 runs (95 to 96 atoms): 413 to 1,126 s each on 8 vCPUs (AMD EPYC, AMD EPYC 9755).", "r²SCAN single point, with a search for lower electronic states, in the DFT code, in which at least one calculation stopped for want of memory, 2 runs (95 atoms): 877 to 945 s each on 8 vCPUs (AMD EPYC 9755).", "PBEsol single point, with a search for lower electronic states, in the DFT code, 4 runs (95 to 96 atoms): 172 to 297 s each on 8 vCPUs (AMD EPYC, AMD EPYC 9755).", "RPBE single point, with a search for lower electronic states, in the DFT code, 4 runs (95 to 96 atoms): 156 to 502 s each on 8 vCPUs (AMD EPYC, AMD EPYC 9755)."]}